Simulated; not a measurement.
{"series": "Adsorption of SiMe4 on H-ended Si", "what_changes": "the face", "about": "These values are gathered from the members' own records, and the series may have further members that aren't given here. A pair of members is compared in the methods that have both. The methods disagree on it if two put it in opposite orders, each by more than any stated margin, and it's otherwise too close to tell if one is within that margin. Signs are counted likewise. A percentage is null where the mean size is within the margin. Agreement between methods doesn't show that they're right.", "quantities": [{"quantity": "adsorption energy, in eV", "methods_and_checks": ["Plane-wave PAW DFT, with one adsorbate in a periodic slab's cell. A learned potential proposed the poses, r²SCAN+rVV10 relaxed the best, and the other functionals took its lowest structure, which they relaxed again on metals and left as it was elsewhere, so another form may be lower in them. Each value is for the lowest structure found in which the adsorbate stays whole, counted from the clean slab and the free adsorbate, and is negative for binding. A member that reacted in every start, or in effect in its lowest structure, is missing. Reactions weren't searched for and no barrier was calculated, so a member with no remark on a lower product may be only metastable too. Members can also differ in their cell, as each one's coverage shows, and unlike surfaces in their slab's thickness and in how fully they're ended."], "members": [{"member": "Si(100)-(2×1), with one H on each dimer atom", "note": "0.8 per nm²; no bond to the surface; its class is unchecked against measurements", "r²SCAN+rVV10": -0.28, "rev-vdW-DF2": -0.29, "RPBE-D3": -0.3, "HSE06-D3": -0.39, "ωB97M-V": -0.36}, {"member": "Si(110), with one H on each top Si atom", "note": "0.8 per nm²; no bond to the surface; its class is unchecked against measurements", "r²SCAN+rVV10": -0.28, "rev-vdW-DF2": -0.29, "RPBE-D3": -0.3, "HSE06-D3": -0.37, "ωB97M-V": -0.34}, {"member": "Si(111), with one H on each top Si atom", "note": "0.9 per nm²; no bond to the surface; its class is unchecked against measurements", "r²SCAN+rVV10": -0.26, "rev-vdW-DF2": -0.28, "RPBE-D3": -0.29, "HSE06-D3": -0.38, "ωB97M-V": -0.34}], "agreement": {"margin": 0.05, "all methods": {"on_each_member's_sign": {"agree": 3, "disagree": 0}, "on_each_pair's_order": {"agree": 0, "disagree": 0, "too_close_to_tell": 3}}, "rev-vdW-DF2 against r²SCAN+rVV10": {"on_each_member's_sign": {"agree": 3, "disagree": 0}, "on_each_pair's_order": {"agree": 0, "disagree": 0, "too_close_to_tell": 3}, "mean_difference": -0.0133, "mean_absolute_difference_as_percent_of_the_mean_size": 4.9, "mean_absolute_difference_in_changes_between_members_as_percent_of_their_mean_size": null}, "RPBE-D3 against r²SCAN+rVV10": {"on_each_member's_sign": {"agree": 3, "disagree": 0}, "on_each_pair's_order": {"agree": 0, "disagree": 0, "too_close_to_tell": 3}, "mean_difference": -0.0233, "mean_absolute_difference_as_percent_of_the_mean_size": 8.5, "mean_absolute_difference_in_changes_between_members_as_percent_of_their_mean_size": null}, "HSE06-D3 against r²SCAN+rVV10": {"on_each_member's_sign": {"agree": 3, "disagree": 0}, "on_each_pair's_order": {"agree": 0, "disagree": 0, "too_close_to_tell": 3}, "mean_difference": -0.107, "mean_absolute_difference_as_percent_of_the_mean_size": 39.0, "mean_absolute_difference_in_changes_between_members_as_percent_of_their_mean_size": null}, "ωB97M-V against r²SCAN+rVV10": {"on_each_member's_sign": {"agree": 3, "disagree": 0}, "on_each_pair's_order": {"agree": 0, "disagree": 0, "too_close_to_tell": 3}, "mean_difference": -0.0733, "mean_absolute_difference_as_percent_of_the_mean_size": 26.8, "mean_absolute_difference_in_changes_between_members_as_percent_of_their_mean_size": null}}}]}